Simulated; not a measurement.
{"formula": "Ac2GeBr2", "space_group": "R-3m", "property": "effective masses", "method": {"name": "r²SCAN+rVV10 without spin–orbit coupling or phonons, as the bare bands' conductivity masses, averaged over each edge's carriers at 300 K", "program": "The DFT code and BoltzTraP2 26.3.1", "known_error": "In our tests against HSE06 with spin–orbit coupling, r²SCAN's mean masses were 8% off for the electrons of 12 semiconductors and 13% off for the holes of nine, which were mostly too light."}, "notes": ["A carrier's mass is the harmonic mean over directions.", "The distance to the next band is the least at one k-point, among the states within 0.1 eV of the edge.", "Spin–orbit coupling on its heavy atoms can change the masses markedly.", "Coordinates of k are in the reciprocal axes of the conventional cell."], "caution": "Some of these results are doubtful; see the notes after them.", "structure": {"cell": {"a": 4.602, "c": 30.03}, "sites": [["Ac", "6c", 0, 0, 0.3915], ["Ge", "3a", 0, 0, 0], ["Br", "6c", 0, 0, 0.2153]], "relaxed_in": "r²SCAN+rVV10", "starting_structure": "a guess, made by putting other elements into a structure that a learned potential had relaxed, and scaling its cell"}, "values": {"electron_mass_mₑ": 0.44, "electron_masses_by_direction_mₑ": {"in the ab plane": 0.31, "along c": 2.3}, "electron_density_of_states_mass_mₑ": 1.5, "effective_density_of_conduction_states_at_300_K_per_cm3": 4.5e+19, "conduction_bottom_at": "zone-boundary point k = (0, 0.5, 1)", "distance_to_the_next_conduction_band_eV": 1.85, "hole_mass_mₑ": 1.1, "hole_masses_by_direction_mₑ": {"in the ab plane": 0.74, "along c": 37}, "hole_density_of_states_mass_mₑ": 7.0, "effective_density_of_valence_states_at_300_K_per_cm3": 4.6e+20, "valence_top_at": "zone-boundary point k = (0.5, 0, 0.5)", "distance_to_the_next_valence_band_eV": 0.0}, "ground_state": {"method": "r²SCAN+rVV10", "program": "dft", "energy_above_hull_meV_per_atom": 6, "magnetic_order": "none"}, "notes_on_the_results": {"notes": ["HSE06 puts the valence top at Γ, so the holes' masses may differ from these.", "The remaining notes are on the crystal's structure and ground state.", "The crystal lies 6 meV per atom above another structure of this formula, one built by analogy with a form of Gd₂GeBr₂, in space group P-3m1.", "At its size, the gap in r²SCAN+rVV10 is typically 20 to 40% too narrow, by our tests, and can be under half the real one."]}, "run_times": {"this_property": ["r²SCAN+rVV10 single point with band energies (5 atoms, 121 k-points, bands at 48 k-points): 39 s on 4 vCPUs (Intel Xeon).", "r²SCAN+rVV10 single point with band energies, 5 runs (5 atoms, 121 k-points): from 21 s (bands at 252 k-points) to 34 s (bands at 320 k-points) on 16 vCPUs (Intel Xeon), summing to 2.2 min.", "BoltzTraP2, band interpolation and Boltzmann transport (5 atoms, 3 bands, 790 irreducible k-points): 34 s on 4 vCPUs (AMD EPYC).", "Together these used 40 vCPU-minutes."]}}